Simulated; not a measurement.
{"subject": "Segregation of Rh to the Σ5 (310)[001] symmetric tilt boundary of Cu (fcc)", "series": ["Guests at the Σ5 (310)[001] symmetric tilt boundary of Cu (fcc), in which the guest changes", "Rh at the grain boundaries of Cu (fcc), in which the boundary changes", "Rh at the Σ5 (310)[001] symmetric tilt boundary of fcc metals, in which the host changes"], "method": "Plane-wave PAW r²SCAN, at a cutoff of 450 eV, with no spin–orbit coupling, zero-point energy or entropy. The periodic cell has 160 sites and one guest for every 0.81 nm² of the boundary, 9.1 Å from its images. Its size is fixed, and its second boundary, whose atoms are held, is 11.6 Å away. The learned potential PET-MAD proposed forms at the boundary from 22 starts. r²SCAN relaxed 7 of those forms, mostly the likeliest to be lowest. The perfect crystal, in a cell of 108 sites, was searched likewise. The starts had the guest both on sites and in holes, and an atom that it replaces goes to the perfect crystal. A guest beside a vacancy wasn't tried, and a large one may lie lower there. Relaxations ran to 0.015 eV/Å, looser than the program's default, on 4 k-points with a Gaussian smearing of 0.25 eV. Each energy is a single point on 32 k-points, at a smearing of 0.15 eV, with a search for lower electronic states, extrapolated to no smearing. In those the program solves a few k-points and interpolates to the rest, which isn't its default, and the search's trials take a coarser mesh. The other cells' meshes are about as dense. The other methods are such single points on r²SCAN's lowest structures, scaled to their own volume of Cu: PBEsol (360 eV, lengths × 0.9964) and RPBE (360 eV, lengths × 1.0269). Neighbours are an element's atoms up to 1.25 times as far as its nearest. A segregation energy is a form's energy less that of the guest's lowest form in the perfect crystal, so a negative one means that the boundary binds it. Whether the guest would dissolve or precipitate isn't tested.", "known_errors": "In our tests on 14 cases in metals, twice the area moved the lowest segregation energy by 0.04 eV on average (6% of the mean size, and at most 0.20 eV), and the change in the work of separation by 0.05 eV on average (5% of the mean size, and at most 0.39 eV). Harder searches on other potentials found a form over 0.05 eV lower, in the bulk or at the boundary, in none of 40 random cases, and on the faces in 1 of 40.", "lab_check": "This sort missed its lab check, of segregation energies in metals. Differences between guests' enthalpies in one metal were off by 0.43 eV, or 139% of their measured size. The median of three of our higher-energy boundaries stood for a polycrystal. Ours is the lowest site's energy at 0 K, while a measurement is made hot, and averages over many sites.", "clean_boundary": {"method": "r²SCAN", "crystal": "fcc", "sigma": 5, "disorientation_deg": 36.87, "energy_J_m2": 0.972, "excess_volume_A": 0.33, "work_of_separation_J_m2": 2.82, "roomiest_hole_radius_A": 2.03, "roomiest_hole_radius_in_the_bulk_A": 1.79, "repeat_in_coincidence_cells": 1, "found_by": "A search of 1,189 trials on interatomic potentials, ranked by the learned PET-MAD, varied the grains' slide, the boundary's number of atoms and its repeat, at the crystal's composition. r²SCAN relaxed the lowest candidates, and this is the lowest of those that ended soundly, or the simplest that ties with it."}, "in_the_perfect_crystal": [{"form": "in place of Cu", "r²SCAN": {"site_without_the_guest": {"neighbours": "12 Cu at a mean 2.53 Å", "Voronoi_volume_A3": 11.4}, "guest_to_neighbours_A": {"Cu": [2.56, 2.56, 2.56, 2.56, 2.56, 2.56, 2.56, 2.56, 2.56, 2.56, 2.56, 2.56]}, "guest_Voronoi_volume_A3": 11.8, "largest_move_of_the_host_A": 0.03, "guest_Bader_charge_e": -0.42}}], "at_the_boundary": [{"form": "in place of Cu, on the plane (the roomiest site)", "such_places_per_nm2": 4.95, "r²SCAN": {"site_without_the_guest": {"neighbours": "14 Cu at a mean 2.75 Å", "Voronoi_volume_A3": 14.1}, "guest_to_neighbours_A": {"Cu": [2.62, 2.62, 2.66, 2.66, 2.66, 2.66, 2.82, 2.82, 2.82, 2.83, 2.83, 2.83, 2.86, 2.86]}, "guest_Voronoi_volume_A3": 14.3, "largest_move_of_the_host_A": 0.04, "guest_Bader_charge_e": -0.28, "segregation_energy_eV": -0.26}}, {"form": "in place of Cu, 2.1 Å from the plane", "such_places_per_nm2": 9.89, "r²SCAN": {"site_without_the_guest": {"neighbours": "12 Cu at a mean 2.56 Å", "Voronoi_volume_A3": 11.8}, "guest_to_neighbours_A": {"Cu": [2.46, 2.47, 2.55, 2.55, 2.57, 2.57, 2.58, 2.59, 2.62, 2.62, 2.77, 2.77]}, "guest_Voronoi_volume_A3": 12.3, "largest_move_of_the_host_A": 0.1, "guest_Bader_charge_e": -0.41, "segregation_energy_eV": -0.02}}, {"form": "in place of Cu, 3.3 Å from the plane", "such_places_per_nm2": 9.89, "r²SCAN": {"site_without_the_guest": {"neighbours": "12 Cu at a mean 2.53 Å", "Voronoi_volume_A3": 11.4}, "guest_to_neighbours_A": {"Cu": [2.5, 2.54, 2.54, 2.56, 2.56, 2.56, 2.57, 2.57, 2.57, 2.58, 2.58, 2.58]}, "guest_Voronoi_volume_A3": 11.9, "largest_move_of_the_host_A": 0.06, "guest_Bader_charge_e": -0.41, "segregation_energy_eV": 0.02}}, {"form": "in place of Cu, 1.6 Å from the plane", "such_places_per_nm2": 9.89, "r²SCAN": {"site_without_the_guest": {"neighbours": "11 Cu at a mean 2.54 Å", "Voronoi_volume_A3": 12.2}, "guest_to_neighbours_A": {"Cu": [2.47, 2.47, 2.55, 2.55, 2.57, 2.57, 2.58, 2.59, 2.62, 2.62, 2.78, 3.01]}, "guest_Voronoi_volume_A3": 12.8, "largest_move_of_the_host_A": 0.1, "guest_Bader_charge_e": -0.37, "segregation_energy_eV": 0.03}}, {"form": "in place of Cu, 2.7 Å from the plane", "such_places_per_nm2": 9.89, "r²SCAN": {"site_without_the_guest": {"neighbours": "12 Cu at a mean 2.55 Å", "Voronoi_volume_A3": 11.6}, "guest_to_neighbours_A": {"Cu": [2.49, 2.49, 2.54, 2.54, 2.54, 2.57, 2.58, 2.58, 2.59, 2.59, 2.6, 2.8]}, "guest_Voronoi_volume_A3": 12.1, "largest_move_of_the_host_A": 0.09, "guest_Bader_charge_e": -0.42, "segregation_energy_eV": 0.1}}, {"form": "in place of Cu, 1.1 Å from the plane", "such_places_per_nm2": 9.89, "r²SCAN": {"site_without_the_guest": {"neighbours": "10 Cu at a mean 2.49 Å", "Voronoi_volume_A3": 11.9}, "guest_to_neighbours_A": {"Cu": [2.34, 2.49, 2.49, 2.49, 2.54, 2.56, 2.56, 2.57, 2.68, 2.69]}, "guest_Voronoi_volume_A3": 12.7, "largest_move_of_the_host_A": 0.09, "guest_Bader_charge_e": -0.43, "segregation_energy_eV": 0.27}}, {"form": "in place of Cu, on the plane (the tightest site)", "such_places_per_nm2": 4.95, "r²SCAN": {"site_without_the_guest": {"neighbours": "10 Cu at a mean 2.47 Å", "Voronoi_volume_A3": 11.4}, "guest_to_neighbours_A": {"Cu": [2.47, 2.47, 2.5, 2.5, 2.5, 2.5, 2.56, 2.57, 2.6, 2.6]}, "guest_Voronoi_volume_A3": 12.3, "largest_move_of_the_host_A": 0.09, "guest_Bader_charge_e": -0.47, "segregation_energy_eV": 0.31}}], "lowest_form": {"segregation_energy_eV": {"r²SCAN": -0.26, "PBEsol": -0.26, "RPBE": -0.12}, "agreement": "The methods agree on the sign. In r²SCAN, PBEsol and RPBE the boundary binds the guest. They span 0.14 eV, or 54% of the largest."}, "cohesion": {"method": "The cell is parted at the weakest cut that was found for the clean boundary (others may be as weak) by 13 Å of vacuum, with a dipole correction, and relaxed. The change in the work of separation is the guest's energy on the faces less that in its lowest form at the boundary (Rice and Wang's measure), so a positive one strengthens it and a negative one embrittles it. This is ideal brittle parting, with no plasticity, and it matters only as far as the guest gathers there. r²SCAN relaxed 4 of the potential's forms on the faces.", "lab_check": "This sort passed its lab check, of the sign of a guest's effect on cohesion in metals. Most of those measurements are loose, and the size of the change is unchecked.", "with_the_guest_in_its_lowest_form_on_or_just_under_either_face": {"form": "in place of Cu, 2.1 Å beneath the outermost plane of a face", "r²SCAN": {"site_without_the_guest": {"neighbours": "12 Cu at a mean 2.52 Å", "Voronoi_volume_A3": 11.2}, "guest_to_neighbours_A": {"Cu": [2.45, 2.51, 2.51, 2.54, 2.56, 2.56, 2.57, 2.58, 2.58, 2.58, 2.59, 2.59]}, "guest_Voronoi_volume_A3": 11.7, "largest_move_of_the_host_A": 0.09, "guest_Bader_charge_e": -0.4, "change_in_work_function_eV": -0.05, "segregation_energy_eV": 0.03}, "change_in_work_of_separation_eV_per_guest": {"r²SCAN": 0.29, "PBEsol": 0.29, "RPBE": 0.15}, "at_this_coverage": {"r²SCAN": {"J_m2": 0.06, "percent_of_the_clean_work": 2.0}}, "agreement": "The methods agree on the sign. In r²SCAN, PBEsol and RPBE it raises the work of separation of the boundary. They span 0.14 eV, or 48% of the largest."}, "with_the_guest_left_where_that_cut_finds_it": {"form": "in place of Cu, 0.4 Å beneath the outermost plane of a face, though open to the vacuum", "r²SCAN": {"site_without_the_guest": {"neighbours": "8 Cu at a mean 2.49 Å"}, "guest_to_neighbours_A": {"Cu": [2.53, 2.53, 2.53, 2.54, 2.54, 2.54, 2.54, 2.56]}, "largest_move_of_the_host_A": 0.07, "guest_Bader_charge_e": -0.39, "change_in_work_function_eV": 0.09, "segregation_energy_eV": 0.45}, "change_in_work_of_separation_eV_per_guest": {"r²SCAN": 0.71, "PBEsol": 0.75, "RPBE": 0.6}, "at_this_coverage": {"r²SCAN": {"J_m2": 0.14, "percent_of_the_clean_work": 5.0}}, "agreement": "The methods agree on the sign. In r²SCAN, PBEsol and RPBE it raises the work of this parting, which isn't the easiest. They span 0.15 eV, or 20% of the largest."}}, "structure": {"about": "The lowest form at the boundary, relaxed in r²SCAN, in Å, from the guest outwards. The boundary is normal to z.", "cell": [[7.151, 5.654, 0.0], [-7.151, 5.654, 0.0], [0.0, 0.0, 23.268]], "atoms": "Rh 0.00 0.00 0.00; Cu -1.82 -1.89 0.00; Cu 1.82 -1.89 0.00; Cu 1.80 1.58 -1.15; Cu -1.80 1.58 -1.15; Cu 1.80 1.58 1.15; Cu -1.80 1.58 1.15; Cu 0.00 -2.36 1.54; Cu 0.00 -2.36 -1.55; Cu 1.79 -0.66 2.08; Cu -1.79 -0.66 2.08; Cu 1.78 -0.66 -2.09; Cu -1.79 -0.66 -2.09; Cu 0.00 1.00 2.68; Cu 0.00 0.99 -2.69; Cu 3.56 -0.02 0.00; Cu -3.57 -0.02 0.00; Cu 0.00 3.29 1.55; Cu 0.00 3.29 -1.56; Cu 0.00 -1.24 3.82; Cu 0.00 -1.24 -3.83; Cu 1.80 3.81 -0.01; Cu -1.80 3.81 0.00; Cu 3.58 -2.36 1.58; Cu -3.58 -2.36 1.58; Cu 3.58 -2.36 -1.59; Cu -3.58 -2.36 -1.59; Cu 3.57 1.00 2.71; Cu -3.58 1.00 2.71; Cu 3.57 1.00 -2.72; Cu -3.58 1.00 -2.72; Cu -1.80 -4.10 1.15; Cu 1.80 -4.10 1.15; Cu -1.80 -4.10 -1.15; Cu 1.80 -4.10 -1.15; Cu 1.78 2.74 3.29; Cu -1.79 2.74 3.29; Cu 1.78 2.74 -3.30; Cu -1.79 2.74 -3.30; Cu 1.78 -2.91 3.28; Cu -1.79 -2.92 3.29; Cu 1.78 -2.92 -3.29; Cu -1.79 -2.92 -3.29; Cu 1.78 0.45 4.38; Cu -1.79 0.45 4.38; Cu 1.78 0.45 -4.39; Cu -1.78 0.45 -4.39; Cu 0.00 -4.65 2.70; Cu 0.00 -4.65 -2.70; Cu 3.57 -1.24 3.83; Cu -3.57 -1.24 3.83; Cu 3.57 -1.24 -3.84; Cu -3.57 -1.24 -3.84; Cu 0.00 2.15 4.96; Cu 0.00 2.15 -4.97; Cu 0.00 5.64 -0.01; Cu 5.36 -0.67 2.10; Cu -5.36 -0.67 2.10; Cu 5.36 -0.67 -2.11; Cu -5.36 -0.67 -2.11; Cu 0.00 4.42 3.82; Cu 0.00 4.41 -3.83; Cu 0.00 -3.50 4.97; Cu 0.00 -3.50 -4.97; Cu 0.00 -0.12 6.09; Cu 1.78 -1.80 5.54; Cu -1.79 -1.80 5.53; Cu 1.78 -1.81 -5.54; Cu -1.79 -1.81 -5.54; Cu 0.00 -0.12 -6.09; Cu 3.57 2.15 4.97; Cu -3.58 2.15 4.97; Cu 3.57 2.15 -4.98; Cu -3.58 2.15 -4.98; Cu 5.36 0.45 4.39; Cu -5.37 0.45 4.39; Cu 5.36 0.45 -4.40; Cu -5.37 0.45 -4.40; Cu 1.78 3.85 5.54; Cu -1.79 3.85 5.54; Cu 1.78 3.85 -5.54; Cu -1.79 3.85 -5.54; Cu 3.57 -0.12 6.09; Cu -3.58 -0.12 6.09; Cu 3.57 -0.12 -6.10; Cu 1.78 1.58 6.66; Cu -3.58 -0.12 -6.10; Cu -1.79 1.58 6.66; Cu 1.78 1.58 -6.66; Cu -1.79 1.58 -6.66; Cu 0.00 -2.37 7.24; Cu 0.00 -2.38 -7.25; Cu 0.00 3.28 7.24; Cu 0.00 3.28 -7.24; Cu 1.78 -4.07 6.66; Cu -1.79 -4.07 6.66; Cu 1.78 -4.07 -6.66; Cu -1.79 -4.07 -6.66; Cu 1.78 -0.68 7.80; Cu -1.79 -0.68 7.80; Cu 1.78 -0.68 -7.81; Cu -1.79 -0.68 -7.81; Cu 0.00 5.54 6.09; Cu 0.00 5.54 -6.10; Cu 0.00 0.99 8.34; Cu 0.00 0.99 -8.34; Cu 3.57 -2.37 7.24; Cu -3.58 -2.37 7.24; Cu 3.57 -2.37 -7.24; Cu -3.58 -2.37 -7.24; Cu 3.57 0.99 8.34; Cu -3.58 0.99 8.34; Cu 3.57 0.99 -8.35; Cu -3.58 0.99 -8.35; Cu 5.36 -0.68 7.80; Cu 5.36 -0.68 -7.81; Cu -5.37 -0.68 7.80; Cu -5.37 -0.68 -7.81; Cu 1.78 2.73 8.92; Cu -1.79 2.73 8.92; Cu 1.78 2.73 -8.93; Cu -1.79 2.73 -8.93; Cu 0.00 -4.66 8.34; Cu 1.78 -2.92 8.93; Cu -0.01 -4.66 -8.35; Cu -1.79 -2.92 8.93; Cu 1.78 -2.92 -8.93; Cu -1.79 -2.92 -8.93; Cu 0.00 -1.26 9.53; Cu 0.00 -1.26 -9.54; Cu 1.78 0.44 10.07; Cu -1.79 0.44 10.07; Cu 1.78 0.44 -10.07; Cu -1.79 0.44 -10.07; Cu 3.57 -1.26 9.53; Cu -3.58 -1.26 9.53; Cu 3.57 -1.26 -9.54; Cu -3.58 -1.26 -9.54; Cu 0.00 4.39 9.53; Cu -0.01 4.39 -9.54; Cu -0.01 2.16 10.48; Cu -0.01 2.16 -10.49; Cu 0.00 -3.49 10.48; Cu 0.00 -3.49 -10.49; Cu 3.57 2.16 10.48; Cu -3.58 2.17 10.48; Cu 3.57 2.16 -10.49; Cu -3.58 2.17 -10.49; Cu 5.36 0.44 10.07; Cu -5.37 0.44 10.07; Cu 5.36 0.44 -10.07; Cu -5.37 0.44 -10.07; Cu -0.01 -0.07 11.63; Cu 1.78 -1.91 11.63; Cu -1.79 -1.91 11.63; Cu 3.57 -0.07 11.63; Cu -3.58 -0.07 11.63; Cu 1.78 3.75 11.63; Cu -1.79 3.75 11.63; Cu 0.00 5.58 11.63"}, "run_times": ["relaxations with the learned potential PET-MAD, which propose the guest's sites, 3 runs (108 to 160 atoms): 73 to 254 s each on 16 vCPUs (AMD EPYC, Intel Xeon).", "r²SCAN relaxation, 13 runs (108 to 160 atoms): 81 to 316 s each on 8 vCPUs (AMD EPYC).", "r²SCAN single point, with a search for lower electronic states, in the DFT code, 8 runs (108 to 160 atoms): 354 to 1,987 s each on 16 vCPUs (AMD EPYC, Intel Xeon).", "r²SCAN single point, with a search for lower electronic states, in the DFT code, 6 runs (108 to 160 atoms): 32 to 87 s each on one H200.", "PBEsol stresses of the perfect crystal, for its lattice, in the DFT code (1 atoms): 4 s on 16 vCPUs (AMD EPYC).", "PBEsol single point, with a search for lower electronic states, in the DFT code, 2 runs (108 atoms): 319 to 886 s each on 8 vCPUs (AMD EPYC, Intel Xeon).", "RPBE stresses of the perfect crystal, for its lattice, in the DFT code (1 atoms): 5 s on 16 vCPUs (AMD EPYC).", "RPBE single point, with a search for lower electronic states, in the DFT code, 2 runs (108 atoms): 466 to 1,601 s each on 8 vCPUs (AMD EPYC, Intel Xeon).", "PBEsol single point, with a search for lower electronic states, in the DFT code, 4 runs (160 atoms): 794 to 1,558 s each on 16 vCPUs (AMD EPYC, Intel Xeon).", "PBEsol single point, with a search for lower electronic states, in the DFT code (160 atoms): 26 s on one H100.", "RPBE single point, with a search for lower electronic states, in the DFT code, 4 runs (160 atoms): 726 to 917 s each on 16 vCPUs (AMD EPYC, Intel Xeon).", "RPBE single point, with a search for lower electronic states, in the DFT code (160 atoms): 26 s on one H200.", "r²SCAN relaxation, 6 runs (160 atoms): 147 to 794 s each on 16 vCPUs (AMD EPYC, Intel Xeon)."]}